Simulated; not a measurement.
{"material": "Fm-3m PbSe(100) on Pa-3 RuTe₂(100)", "family": "junctions of semiconductors and insulators", "design": {"substrate": "RuTe2", "film": "PbSe", "fit": 1}, "method": "One abrupt interface between two stoichiometric slabs in vacuum, at 0 K, with the film strained to the substrate. Indices are on the axes of each space group's standard setting. Each crystal was relaxed beforehand in r²SCAN+rVV10 in VASP. The learned potential PET-MAD ranked its faces and endings, and with D3 chose the arrangement, and but for magnetic metals and some other magnets set the film's thinning and inner displacements and each slab's far face, which DFT holds as they are. r²SCAN+rVV10 in our DFT code (PAW, 480 eV, dipole correction) relaxed up to 6 Å on each side of the interface, and the same atoms of each slab alone, for up to three pairs of endings. The values are those of the pair with the highest work of separation less the cost of its two cuts, which is the potential's less what the bare slabs gain in DFT. Band edges are those of the unstrained bulk crystals in HSE06, plus any spin–orbit shift, lined up by the atoms' potentials in each slab's middle, and followed to the interface along any field there. The spin–orbit shifts of RuTe₂ and PbSe are HSE06's own, on that build. They're how far the whole zone's edges move, against the mean potential, when the coupling is turned on.", "check_against_measurements": {"summary": "The valence offsets were compared with published measurements on 103 pairs, whatever face was measured, and the conduction offsets on 40, many of them derived from measured gaps. They were 0.91 and 0.93 eV off (root mean square). Half of the valence offsets were within 0.38 eV, but 19 missed by over 1 eV, and the worst by 3.9 eV. Sorted afterwards, those with a face that is said to be made neutral by a partly filled plane, or with a warning of a field, did no better than predicting no change, and those with a gap of over 6 eV were about 1.2 eV off. The work and the dipole are unchecked. About a fifth of the library was added after this comparison: most of its magnets, ordered alloys and semimetals, every crystal of over 24 atoms, and those with Pr, Nd or a noble gas.", "properties": {"valence offset": {"bar": "missed, with a mean error in a change of 0.92 eV, against a bar of 0.35 and 1.76 for predicting no change", "least_change_taken_as_resolved": "0.95 eV"}, "conduction offset": {"bar": "missed, with a mean error in a change of 0.70 eV, against a bar of 0.35 and 1.42 for predicting no change", "least_change_taken_as_resolved": "0.95 eV"}}}, "known_limit": "Our DFT code often warns that a k-mesh, which is shifted off Γ, lacks the crystal's symmetry. For 107 bulk crystals with that warning, the HSE06 gaps were within 0.1 eV of VASP's. Its effect on the slabs is untested.", "warnings": ["Nothing tests how far the two crystals would react in time, or whether this interface could be grown. Other faces, endings or oxygen contents can give very different values."], "caution": "Some of these results are doubtful; see the notes after them.", "substrate": {"formula": "RuTe2", "space_group": "Pa-3", "lattice_lengths_A": [6.417, 6.417, 6.417], "face": "(100)", "cells_in_the_ending": 1, "outer_planes_before_relaxing": "Te₂, Ru₂ at 0.8 Å, Te₂ at 1.6 Å", "on_the_relaxed_bare_face": "each element's outermost atom lies at a depth of 0.0 Å for Te and 0.9 Å for Ru", "hse06_gap_eV": 0.67, "r2scan_rvv10_gap_without_spin_orbit_coupling_eV": 0.26, "spin_orbit_coupling_included": true, "bare_ionisation_energy_eV": 5.6, "bare_electron_affinity_eV": 4.94}, "film": {"formula": "PbSe", "space_group": "Fm-3m", "lattice_lengths_A": [6.145, 6.145, 6.145], "face": "(100)", "cells_in_the_ending": 1, "outer_planes_before_relaxing": "PbSe, PbSe at 3.1 Å", "on_the_relaxed_bare_face": "each element's outermost atom lies at a depth of 0.0 Å for Se and 0.0 Å for Pb", "note": "The lattice lengths are the unstrained crystal's, and the bare levels the strained film's.", "hse06_gap_eV": 0.15, "r2scan_rvv10_gap_without_spin_orbit_coupling_eV": 0.57, "spin_orbit_coupling_included": true, "bare_ionisation_energy_eV": 4.69, "bare_electron_affinity_eV": 4.54}, "fit": "2 cells of PbSe(100) on 1 of RuTe₂(100), with [010] along [010], in 41.2 Å² and 74 atoms; the film is strained by +4.4% and +4.4% in the plane and −1.2% along its normal", "values": {"valence_offset_eV": 0.08, "conduction_offset_eV": -0.43, "work_of_separation_J_per_m2": 0.85, "shortest_distance_across_A": 2.61, "interface_dipole_eV": -0.86, "alignment": "between types I and II, as the two valence edges are nearly level"}, "standard_errors": {}, "definitions": {"valence_offset_eV": "The film's valence edge less the substrate's.", "conduction_offset_eV": "The film's conduction edge less the substrate's.", "work_of_separation_J_per_m2": "The energy to part the interface into two relaxed slabs, with the film still strained.", "shortest_distance_across_A": "The shortest distance between an atom of the substrate and one of the film.", "interface_dipole_eV": "How far joining raises the film's levels against the substrate's, from where a common vacuum level puts them."}, "search": ["the learned potential PET-MAD, with D3's dispersion, relaxed 32 placings, and has a work of separation of 0.74 J/m² for this one", "RuTe₂ ends, before relaxing and in one cell of its face, in Te₂, Ru₂ at 0.8 Å, Te₂ at 1.6 Å", "PbSe ends, before relaxing and in one cell of its face, in PbSe, PbSe at 3.1 Å"], "other_endings": [], "bonding": "shortest distance across 2.61 Å (Se–Ru, the film's atom first); contacts within 1.17 times their covalent radii and 0.7 Å of both atoms' shortest: Se–Ru 4.9 per nm² at 2.61–2.62 Å, Pb–Te 4.9 per nm² at 3.01–3.02 Å", "structure": {"cell_A": [[6.417, 0.0, 0.0], [0.0, 6.417, 0.0], [0.0, 0.0, 60.48]], "symbols": "Te Te Ru Ru Te Te Te Te Ru Ru Te Te Te Te Ru Ru Te Te Te Te Ru Ru Te Te Te Te Ru Ru Te Te Te Te Ru Ru Te Te Te Te Ru Ru Te Te Pb Se Pb Se Pb Se Pb Se Pb Se Pb Se Pb Se Pb Se Pb Se Pb Se Pb Se Pb Se Pb Se Pb Se Pb Se Pb Se", "substrate_atoms": 42, "positions_from_the_learned_potential_A": [[4.05, 5.57, 7.91], [5.56, 2.36, 7.91], [6.34, 0.07, 8.88], [3.27, 3.27, 8.88], [2.39, 0.84, 9.47], [0.81, 4.05, 9.46], [4.04, 4.05, 11.15], [5.58, 0.84, 11.15], [6.41, 3.21, 11.94], [3.21, 6.41, 11.94], [2.39, 2.39, 12.75], [0.81, 5.6, 12.75], [4.02, 5.6, 14.33], [5.6, 2.39, 14.33], [0.0, 0.0, 15.15], [3.21, 3.21, 15.15], [2.39, 0.81, 15.96], [0.81, 4.02, 15.96], [4.02, 4.02, 17.54], [5.6, 0.81, 17.54], [0.0, 3.21, 18.36], [3.21, 0.0, 18.36], [2.39, 2.39, 19.17], [0.81, 5.6, 19.17], [4.02, 5.6, 20.75], [5.6, 2.39, 20.75], [0.0, 0.0, 21.56], [3.21, 3.21, 21.56], [2.39, 0.81, 22.38], [0.81, 4.02, 22.38], [4.03, 4.03, 23.96], [5.6, 0.82, 23.96], [0.0, 3.21, 24.77], [3.2, 0.0, 24.77], [2.4, 2.4, 25.57], [0.81, 5.61, 25.57], [4.03, 5.58, 27.19], [5.6, 2.37, 27.19], [0.01, 6.39, 27.94], [3.2, 3.18, 27.94], [2.38, 0.83, 28.69], [0.83, 4.04, 28.69], [1.97, 2.08, 52.54], [1.98, 4.97, 52.57], [1.99, 5.13, 49.71], [1.97, 1.84, 49.71], [1.98, 1.94, 46.47], [1.98, 5.15, 46.47], [1.98, 5.15, 43.44], [1.98, 1.94, 43.44], [1.98, 1.94, 40.4], [1.98, 5.15, 40.4], [1.98, 5.15, 37.37], [1.98, 1.94, 37.37], [2.13, 2.11, 34.44], [1.81, 4.96, 34.41], [3.38, 6.31, 31.39], [3.63, 3.63, 30.51], [5.18, 5.29, 52.54], [5.19, 1.76, 52.57], [5.2, 1.93, 49.71], [5.18, 5.05, 49.71], [5.19, 5.15, 46.47], [5.19, 1.94, 46.47], [5.19, 1.94, 43.44], [5.19, 5.15, 43.44], [5.19, 5.15, 40.4], [5.19, 1.94, 40.4], [5.19, 1.94, 37.37], [5.19, 5.15, 37.37], [5.36, 5.05, 34.48], [5.01, 2.12, 34.41], [6.22, 3.06, 31.37], [5.98, 0.41, 30.51]], "relaxed_positions_A": [[4.05, 5.57, 7.91], [5.56, 2.36, 7.91], [6.34, 0.07, 8.88], [3.27, 3.27, 8.88], [2.39, 0.84, 9.47], [0.81, 4.05, 9.46], [4.04, 4.05, 11.15], [5.58, 0.84, 11.15], [6.41, 3.21, 11.94], [3.21, 6.41, 11.94], [2.39, 2.39, 12.75], [0.81, 5.6, 12.75], [4.02, 5.6, 14.33], [5.6, 2.39, 14.33], [0.0, 0.0, 15.15], [3.21, 3.21, 15.15], [2.39, 0.81, 15.96], [0.81, 4.02, 15.96], [4.02, 4.02, 17.54], [5.6, 0.81, 17.54], [0.0, 3.21, 18.36], [3.21, 0.0, 18.36], [2.39, 2.39, 19.17], [0.81, 5.6, 19.17], [4.02, 5.6, 20.75], [5.6, 2.39, 20.75], [0.0, 0.0, 21.56], [3.21, 3.21, 21.56], [2.39, 0.81, 22.38], [0.81, 4.02, 22.38], [4.03, 4.03, 23.96], [5.61, 0.82, 23.96], [0.01, 3.21, 24.78], [3.22, 0.0, 24.78], [2.41, 2.4, 25.58], [0.82, 5.61, 25.58], [4.05, 5.58, 27.2], [5.6, 2.37, 27.2], [0.03, 6.39, 27.96], [3.21, 3.18, 27.96], [2.39, 0.84, 28.7], [0.84, 4.05, 28.7], [1.87, 2.06, 52.41], [1.88, 4.95, 52.45], [1.89, 5.12, 49.59], [1.87, 1.82, 49.59], [1.88, 1.92, 46.35], [1.88, 5.13, 46.35], [1.88, 5.13, 43.31], [1.88, 1.92, 43.31], [1.88, 1.92, 40.28], [1.88, 5.13, 40.28], [1.88, 5.13, 37.24], [1.88, 1.92, 37.24], [2.07, 2.11, 34.3], [1.77, 5.0, 34.32], [3.39, 6.35, 31.4], [3.66, 3.67, 30.5], [5.07, 5.27, 52.41], [5.09, 1.75, 52.45], [5.1, 1.91, 49.59], [5.08, 5.03, 49.59], [5.09, 5.13, 46.35], [5.09, 1.92, 46.35], [5.09, 1.92, 43.31], [5.09, 5.13, 43.31], [5.09, 5.13, 40.28], [5.09, 1.92, 40.28], [5.09, 1.92, 37.24], [5.09, 5.13, 37.24], [5.31, 5.0, 34.34], [4.95, 2.04, 34.32], [6.24, 3.08, 31.38], [5.98, 0.44, 30.48]], "largest_force_eV_per_A": 0.028}, "notes_on_the_results": {"warnings": ["In the slab of PbSe, the elements' potentials have shifted from the bulk's by amounts that differ by 0.30 eV, and their mean places its edges.", "Spin–orbit coupling may close or invert PbSe's gap, so its edges may be out by a few tenths of an eV.", "The joined cell has rearranged, moving an atom of Se in PbSe by 2.6 Å, and another search could end elsewhere.", "The comparison with measurements had no search of the whole zone, and took every spin–orbit shift from r²SCAN, so it doesn't test how the edges of RuTe₂ and PbSe are found here."]}, "run_times": ["structure search with the learned potential PET-MAD and D3 (74 atoms): 120 s on 16 vCPUs (AMD EPYC).", "r²SCAN+rVV10 potentials and edges of a bulk crystal in our DFT code, 2 runs (2 to 12 atoms): 4 to 9 s each on 16 vCPUs (AMD EPYC).", "HSE06 band edges of a bulk crystal in our DFT code, 2 runs (2 to 12 atoms): 6 to 16 s each on 16 vCPUs (AMD EPYC, Intel Xeon).", "r²SCAN+rVV10 relaxation of a slab in our DFT code, 3 runs (32 to 74 atoms): 54 to 491 s each on 16 vCPUs (AMD EPYC, Intel Xeon).", "r²SCAN+rVV10 single point of a slab in our DFT code, 3 runs (32 to 74 atoms): 30 to 182 s each on 16 vCPUs (Intel Xeon).", "HSE06 band edges of RuTe₂, at listed points and over the zone, in our DFT code (12 atoms): 20 s on 16 vCPUs (AMD EPYC).", "HSE06 band edges of RuTe₂ over the zone, without and with spin–orbit coupling, each started from r²SCAN, in our DFT code (12 atoms): 363 s on 16 vCPUs (Intel Xeon).", "HSE06 band edges of PbSe, at listed points and over the zone, in our DFT code (2 atoms): 9 s on 16 vCPUs (Intel Xeon).", "HSE06 band edges of PbSe over the zone, without and with spin–orbit coupling, each started from r²SCAN, in our DFT code (2 atoms): 41 s on 16 vCPUs (Intel Xeon)."]}